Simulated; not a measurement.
{"material": "R-3c Ga₂O₃(0001) on P4₂/nmc HfO₂(001)", "family": "junctions of semiconductors and insulators", "design": {"substrate": "HfO2 P4_2/nmc", "film": "Ga2O3 R-3c", "fit": 1}, "method": "One abrupt interface between two stoichiometric slabs in vacuum, at 0 K, with the film strained to the substrate. Indices are on the axes of each space group's standard setting. Each crystal was relaxed beforehand in r²SCAN+rVV10 in VASP. The learned potential PET-MAD ranked its faces and endings, and with D3 chose the arrangement, and but for magnetic metals and some other magnets set the film's thinning and inner displacements and each slab's far face, which DFT holds as they are. r²SCAN+rVV10 in our DFT code (PAW, 480 eV, dipole correction) relaxed up to 6 Å on each side of the interface, and the same atoms of each slab alone, for up to three pairs of endings. The values are those of the pair with the highest work of separation less the cost of its two cuts, which is the potential's less what the bare slabs gain in DFT. Band edges are those of the unstrained bulk crystals in HSE06, plus any spin–orbit shift from r²SCAN in VASP, lined up by the atoms' potentials in each slab's middle, and followed to the interface along any field there.", "check_against_measurements": {"summary": "The valence offsets were compared with published measurements on 103 pairs, whatever face was measured, and the conduction offsets on 40, many of them derived from measured gaps. They were 0.91 and 0.93 eV off (root mean square). Half of the valence offsets were within 0.38 eV, but 19 missed by over 1 eV, and the worst by 3.9 eV. Sorted afterwards, those with a face that is said to be made neutral by a partly filled plane, or with a warning of a field, did no better than predicting no change, and those with a gap of over 6 eV were about 1.2 eV off. The work and the dipole are unchecked. About a fifth of the library was added after this comparison: most of its magnets, ordered alloys and semimetals, every crystal of over 24 atoms, and those with Pr, Nd or a noble gas.", "properties": {"valence offset": {"bar": "missed, with a mean error in a change of 0.92 eV, against a bar of 0.35 and 1.76 for predicting no change", "least_change_taken_as_resolved": "0.95 eV"}, "conduction offset": {"bar": "missed, with a mean error in a change of 0.70 eV, against a bar of 0.35 and 1.42 for predicting no change", "least_change_taken_as_resolved": "0.95 eV"}}}, "known_limit": "Our DFT code often warns that a k-mesh, which is shifted off Γ, lacks the crystal's symmetry. For 107 bulk crystals with that warning, the HSE06 gaps were within 0.1 eV of VASP's. Its effect on the slabs is untested.", "warnings": ["Nothing tests how far the two crystals would react in time, or whether this interface could be grown. Other faces, endings or oxygen contents can give very different values."], "substrate": {"formula": "HfO2", "space_group": "P4_2/nmc", "lattice_lengths_A": [3.564, 3.564, 5.152], "face": "(001)", "cells_in_the_ending": 1, "outer_planes_before_relaxing": "O, Hf at 1.0 Å, O at 2.1 Å, O at 2.6 Å", "on_the_relaxed_bare_face": "each element's outermost atom lies at a depth of 0.0 Å for O and 0.9 Å for Hf", "hse06_gap_eV": 6.3, "r2scan_rvv10_gap_without_spin_orbit_coupling_eV": 5.16, "spin_orbit_coupling_included": true, "bare_ionisation_energy_eV": 9.07, "bare_electron_affinity_eV": 2.77}, "film": {"formula": "Ga2O3", "space_group": "R-3c", "lattice_lengths_A": [4.985, 4.985, 13.421], "face": "(0001)", "cells_in_the_ending": 1, "outer_planes_before_relaxing": "Ga, O₃ at 0.8 Å, Ga at 1.6 Å, Ga at 2.2 Å", "on_the_relaxed_bare_face": "each element's outermost atom lies at a depth of 0.0 Å for Ga and 0.1 Å for O", "note": "The lattice lengths are the unstrained crystal's, and the bare levels the strained film's.", "hse06_gap_eV": 4.63, "r2scan_rvv10_gap_without_spin_orbit_coupling_eV": 3.53, "spin_orbit_coupling_included": true, "bare_ionisation_energy_eV": 7.87, "bare_electron_affinity_eV": 3.23}, "fit": "3 cells of Ga₂O₃(0001) on 5 of HfO₂(001), with [1-210] along [110], in 63.5 Å² and 225 atoms; the film is strained by +1.1% and −2.7% in the plane and +0.7% along its normal", "values": {"valence_offset_eV": 0.96, "conduction_offset_eV": -0.71, "work_of_separation_J_per_m2": 1.28, "shortest_distance_across_A": 1.9, "interface_dipole_eV": -0.25, "alignment": "straddling (type I), with the lower conduction edge in Ga₂O₃ and the higher valence edge in Ga₂O₃"}, "standard_errors": {}, "definitions": {"valence_offset_eV": "The film's valence edge less the substrate's.", "conduction_offset_eV": "The film's conduction edge less the substrate's.", "work_of_separation_J_per_m2": "The energy to part the interface into two relaxed slabs, with the film still strained.", "shortest_distance_across_A": "The shortest distance between an atom of the substrate and one of the film.", "interface_dipole_eV": "How far joining raises the film's levels against the substrate's, from where a common vacuum level puts them."}, "search": ["the learned potential PET-MAD, with D3's dispersion, relaxed 32 placings, and has a work of separation of 1.22 J/m² for this one", "HfO₂ ends, before relaxing and in one cell of its face, in O, Hf at 1.0 Å, O at 2.1 Å, O at 2.6 Å", "Ga₂O₃ ends, before relaxing and in one cell of its face, in Ga, O₃ at 0.8 Å, Ga at 1.6 Å, Ga at 2.2 Å"], "other_endings": [], "bonding": "shortest distance across 1.90 Å (Ga–O, the film's atom first); contacts within 1.17 times their covalent radii and 0.7 Å of both atoms' shortest: Ga–O 4.7 per nm² at 1.90–1.91 Å, O–Hf 3.1 per nm² at 2.07–2.15 Å", "structure": {"cell_A": [[3.564, 3.564, 0.0], [-10.693, 7.128, 0.0], [0.0, 0.0, 50.4]], "symbols": "O Hf O O Hf O O Hf O O Hf O O Hf O O Hf O O Hf O O Hf O O Hf O O Hf O O Hf O O Hf O O Hf O O Hf O O Hf O O Hf O O Hf O O Hf O O Hf O O Hf O O Hf O O Hf O O Hf O O Hf O O Hf O O Hf O O Hf O O Hf O O Hf O O Hf O O Hf O O Hf O O Hf O O Hf O O Hf O Ga O O O Ga Ga O O O Ga Ga O O O Ga Ga O O O Ga Ga O O O Ga Ga O O O Ga Ga O O O Ga Ga O O O Ga Ga O O O Ga Ga O O O Ga Ga O O O Ga Ga O O O Ga Ga O O O Ga Ga O O O Ga Ga O O O Ga Ga O O O Ga Ga O O O Ga Ga O O O Ga Ga O O O Ga Ga O O O Ga Ga O O O Ga Ga O O O Ga Ga O O O Ga Ga O O O Ga", "substrate_atoms": 105, "positions_from_the_learned_potential_A": [[-5.37, 7.14, 7.29], [-5.37, 8.92, 8.23], [-7.15, 8.92, 9.16], [-5.37, 7.14, 9.89], [-7.15, 7.13, 10.87], [-7.13, 8.91, 11.87], [-5.34, 7.13, 12.46], [-5.35, 8.91, 13.48], [-7.13, 8.91, 14.52], [-5.35, 7.13, 15.02], [-7.13, 7.13, 16.05], [-7.13, 8.91, 17.09], [-5.35, 7.13, 17.59], [-5.35, 8.91, 18.63], [-7.1, 8.99, 19.69], [-5.46, 6.99, 20.23], [-7.06, 7.41, 21.38], [-6.62, 9.19, 22.22], [-5.23, 7.2, 22.89], [-5.05, 9.09, 23.7], [-6.54, 8.9, 25.02], [-1.81, 3.57, 7.29], [-1.8, 5.35, 8.23], [-3.59, 5.36, 9.16], [-1.8, 3.57, 9.89], [-3.59, 3.56, 10.87], [-3.57, 5.35, 11.87], [-1.78, 3.56, 12.46], [-1.78, 5.35, 13.48], [-3.56, 5.35, 14.52], [-1.78, 3.56, 15.02], [-3.56, 3.56, 16.05], [-3.56, 5.35, 17.09], [-1.78, 3.56, 17.59], [-1.78, 5.35, 18.63], [-3.58, 5.25, 19.63], [-1.74, 3.57, 20.19], [-3.53, 3.53, 21.16], [-3.92, 5.22, 22.11], [-1.63, 3.86, 23.02], [-1.81, 5.44, 24.41], [-3.84, 4.84, 24.83], [-1.81, 7.14, 7.29], [-5.37, 5.35, 8.23], [-7.15, 5.36, 9.16], [-1.8, 7.14, 9.89], [-3.59, 7.13, 10.87], [-7.13, 5.35, 11.87], [-5.34, 3.56, 12.46], [-5.35, 5.35, 13.48], [-7.13, 5.35, 14.52], [-5.35, 3.56, 15.02], [-3.56, 7.13, 16.05], [-7.13, 5.35, 17.09], [-5.35, 3.56, 17.59], [-5.35, 5.35, 18.63], [-7.15, 5.0, 19.58], [-1.78, 6.91, 20.32], [-3.62, 7.08, 21.23], [-7.07, 5.44, 22.12], [-2.1, 6.9, 23.07], [-5.38, 5.3, 23.64], [-6.98, 5.43, 24.78], [-8.94, 7.14, 7.29], [1.76, 1.79, 8.23], [-0.02, 1.79, 9.16], [-8.93, 7.14, 9.89], [3.54, 3.56, 10.87], [-0.0, 1.78, 11.87], [-8.91, 7.13, 12.46], [1.78, 1.78, 13.48], [0.0, 1.78, 14.52], [-8.91, 7.13, 15.02], [0.0, 0.0, 16.05], [0.0, 1.78, 17.09], [-8.91, 7.13, 17.59], [1.78, 1.78, 18.63], [-0.01, 1.67, 19.62], [-8.8, 7.21, 20.31], [0.0, 0.14, 21.19], [-0.12, 1.86, 22.2], [-8.48, 7.52, 23.25], [-8.59, 9.08, 24.57], [0.03, 2.16, 24.87], [1.76, 3.57, 7.29], [-1.8, 1.79, 8.23], [-0.02, 5.36, 9.16], [1.76, 3.57, 9.89], [-0.02, 3.56, 10.87], [-0.0, 5.35, 11.87], [1.78, 3.56, 12.46], [-1.78, 1.78, 13.48], [0.0, 5.35, 14.52], [1.78, 3.56, 15.02], [0.0, 3.56, 16.05], [0.0, 5.35, 17.09], [1.78, 3.56, 17.59], [-1.78, 1.78, 18.63], [0.02, 5.32, 19.64], [1.74, 3.47, 20.34], [-0.06, 3.65, 21.31], [0.48, 5.39, 22.14], [2.11, 3.48, 23.35], [-1.7, 1.92, 23.77], [0.15, 5.47, 24.72], [-5.91, 8.72, 43.11], [-8.18, 6.36, 42.97], [-5.57, 6.99, 42.97], [-7.61, 9.17, 42.95], [-8.7, 7.92, 42.05], [-6.71, 5.92, 41.71], [-7.24, 7.52, 40.69], [-9.81, 6.8, 40.72], [1.62, 2.24, 40.71], [-5.95, 8.69, 39.84], [-8.68, 7.89, 39.28], [-7.37, 9.04, 38.45], [-8.41, 6.19, 38.44], [-5.56, 7.23, 38.44], [-6.72, 5.92, 37.6], [-5.92, 8.66, 37.03], [-10.02, 6.73, 36.18], [-4.23, 8.39, 36.19], [-7.08, 7.35, 36.19], [-8.71, 7.89, 35.35], [-6.7, 5.9, 34.77], [0.55, 1.12, 33.94], [-7.61, 8.97, 33.94], [-8.33, 6.44, 33.93], [-5.93, 8.69, 33.1], [-8.69, 7.87, 32.52], [-4.48, 8.3, 31.72], [-7.01, 7.59, 31.71], [-6.3, 10.12, 31.7], [-6.74, 5.88, 30.88], [-5.94, 8.65, 30.32], [-8.16, 6.18, 29.53], [-5.66, 6.95, 29.53], [-7.55, 9.17, 29.39], [-8.63, 7.75, 28.59], [-6.68, 5.78, 28.04], [-7.2, 7.42, 27.31], [-9.73, 6.83, 27.28], [1.91, 2.41, 26.66], [-5.95, 8.63, 26.82], [-4.72, 3.97, 43.11], [-3.43, 5.17, 42.97], [-0.82, 5.8, 42.97], [-6.42, 4.42, 42.95], [-3.95, 6.73, 42.05], [-1.96, 4.73, 41.71], [-2.49, 6.33, 40.69], [-5.06, 5.61, 40.72], [-4.32, 8.18, 40.71], [-4.76, 3.94, 39.84], [-3.93, 6.7, 39.28], [-6.18, 4.29, 38.45], [-3.65, 5.01, 38.44], [-0.8, 6.04, 38.44], [-1.96, 4.73, 37.6], [-4.73, 3.91, 37.03], [-5.27, 5.54, 36.18], [-3.04, 3.64, 36.19], [-2.33, 6.16, 36.19], [-3.96, 6.7, 35.35], [-1.95, 4.71, 34.77], [-5.39, 7.06, 33.94], [-2.86, 7.78, 33.94], [-3.58, 5.25, 33.93], [-4.74, 3.94, 33.1], [-3.94, 6.68, 32.52], [-3.29, 3.56, 31.66], [-2.23, 6.39, 31.67], [-5.09, 5.35, 31.69], [-1.97, 4.69, 30.85], [-4.68, 3.92, 30.24], [-3.33, 5.14, 29.4], [-0.79, 5.91, 29.27], [-6.33, 4.38, 29.42], [-4.06, 6.71, 28.61], [-1.79, 4.82, 28.01], [-1.99, 6.21, 26.35], [-4.99, 5.58, 27.3], [-4.27, 8.09, 27.29], [-4.39, 4.08, 26.49], [0.03, 2.78, 43.11], [1.32, 3.98, 42.97], [0.37, 1.05, 42.97], [-1.67, 3.23, 42.95], [-2.76, 1.98, 42.05], [2.79, 3.54, 41.71], [-1.3, 1.57, 40.69], [-0.31, 4.42, 40.72], [-3.13, 3.42, 40.71], [-0.0, 2.75, 39.84], [-2.74, 1.95, 39.28], [-1.43, 3.1, 38.45], [1.1, 3.82, 38.44], [0.38, 1.29, 38.44], [2.79, 3.55, 37.6], [0.02, 2.72, 37.03], [-0.52, 4.35, 36.18], [1.71, 2.45, 36.19], [-1.14, 1.41, 36.19], [-2.77, 1.95, 35.35], [2.81, 3.53, 34.77], [-0.63, 5.88, 33.94], [-1.67, 3.03, 33.94], [1.18, 4.06, 33.93], [0.02, 2.75, 33.1], [-2.75, 1.93, 32.52], [1.48, 2.39, 31.69], [-1.05, 1.67, 31.7], [-0.32, 4.2, 31.68], [2.78, 3.57, 30.85], [0.09, 2.75, 30.25], [1.41, 3.9, 29.41], [0.41, 1.07, 29.45], [-1.54, 3.31, 29.47], [-2.63, 2.03, 28.39], [2.84, 3.49, 28.04], [-1.16, 1.55, 27.26], [-0.16, 4.39, 27.26], [-2.8, 3.55, 27.14], [0.07, 2.72, 26.68]], "relaxed_positions_A": [[-5.37, 7.14, 7.29], [-5.37, 8.92, 8.23], [-7.15, 8.92, 9.16], [-5.37, 7.14, 9.89], [-7.15, 7.13, 10.87], [-7.13, 8.91, 11.87], [-5.34, 7.13, 12.46], [-5.35, 8.91, 13.48], [-7.13, 8.91, 14.52], [-5.35, 7.13, 15.02], [-7.13, 7.13, 16.05], [-7.13, 8.91, 17.09], [-5.35, 7.13, 17.59], [-5.35, 8.91, 18.63], [-7.1, 8.99, 19.68], [-5.45, 7.0, 20.22], [-7.06, 7.41, 21.38], [-6.6, 9.18, 22.2], [-5.21, 7.2, 22.89], [-5.04, 9.09, 23.69], [-6.53, 8.9, 25.01], [-1.81, 3.57, 7.29], [-1.8, 5.35, 8.23], [-3.59, 5.36, 9.16], [-1.8, 3.57, 9.89], [-3.59, 3.56, 10.87], [-3.57, 5.35, 11.87], [-1.78, 3.56, 12.46], [-1.78, 5.35, 13.48], [-3.56, 5.35, 14.52], [-1.78, 3.56, 15.02], [-3.56, 3.56, 16.05], [-3.56, 5.35, 17.09], [-1.78, 3.56, 17.59], [-1.78, 5.35, 18.63], [-3.59, 5.23, 19.62], [-1.74, 3.57, 20.18], [-3.53, 3.53, 21.15], [-3.91, 5.22, 22.09], [-1.62, 3.86, 23.01], [-1.8, 5.44, 24.41], [-3.83, 4.83, 24.81], [-1.81, 7.14, 7.29], [-5.37, 5.35, 8.23], [-7.15, 5.36, 9.16], [-1.8, 7.14, 9.89], [-3.59, 7.13, 10.87], [-7.13, 5.35, 11.87], [-5.34, 3.56, 12.46], [-5.35, 5.35, 13.48], [-7.13, 5.35, 14.52], [-5.35, 3.56, 15.02], [-3.56, 7.13, 16.05], [-7.13, 5.35, 17.09], [-5.35, 3.56, 17.59], [-5.35, 5.35, 18.63], [-7.15, 5.01, 19.57], [-1.79, 6.9, 20.31], [-3.62, 7.08, 21.23], [-7.06, 5.44, 22.11], [-2.08, 6.89, 23.06], [-5.38, 5.29, 23.63], [-6.97, 5.43, 24.78], [-8.94, 7.14, 7.29], [1.76, 1.79, 8.23], [-0.02, 1.79, 9.16], [-8.93, 7.14, 9.89], [3.54, 3.56, 10.87], [-0.0, 1.78, 11.87], [-8.91, 7.13, 12.46], [1.78, 1.78, 13.48], [0.0, 1.78, 14.52], [-8.91, 7.13, 15.02], [0.0, 0.0, 16.05], [0.0, 1.78, 17.09], [-8.91, 7.13, 17.59], [1.78, 1.78, 18.63], [-0.01, 1.65, 19.61], [-8.8, 7.21, 20.31], [0.0, 0.13, 21.18], [-0.1, 1.85, 22.19], [-8.47, 7.52, 23.25], [-8.58, 9.08, 24.56], [0.05, 2.16, 24.86], [1.76, 3.57, 7.29], [-1.8, 1.79, 8.23], [-0.02, 5.36, 9.16], [1.76, 3.57, 9.89], [-0.02, 3.56, 10.87], [-0.0, 5.35, 11.87], [1.78, 3.56, 12.46], [-1.78, 1.78, 13.48], [0.0, 5.35, 14.52], [1.78, 3.56, 15.02], [0.0, 3.56, 16.05], [0.0, 5.35, 17.09], [1.78, 3.56, 17.59], [-1.78, 1.78, 18.63], [0.02, 5.32, 19.63], [1.74, 3.45, 20.34], [-0.06, 3.65, 21.31], [0.51, 5.38, 22.12], [2.13, 3.48, 23.35], [-1.69, 1.91, 23.76], [0.16, 5.45, 24.69], [-5.9, 8.72, 43.09], [-8.17, 6.36, 42.94], [-5.56, 6.99, 42.94], [-7.6, 9.17, 42.93], [-8.69, 7.92, 42.03], [-6.71, 5.92, 41.69], [-7.23, 7.52, 40.67], [-9.8, 6.8, 40.69], [1.63, 2.24, 40.68], [-5.94, 8.69, 39.82], [-8.67, 7.89, 39.26], [-7.36, 9.04, 38.43], [-8.4, 6.19, 38.42], [-5.55, 7.23, 38.41], [-6.71, 5.92, 37.58], [-5.91, 8.66, 37.01], [-10.01, 6.73, 36.16], [-4.22, 8.39, 36.17], [-7.07, 7.35, 36.17], [-8.7, 7.89, 35.33], [-6.69, 5.9, 34.75], [0.56, 1.12, 33.92], [-7.6, 8.97, 33.91], [-8.32, 6.44, 33.91], [-5.92, 8.69, 33.08], [-8.68, 7.87, 32.5], [-4.47, 8.3, 31.69], [-7.0, 7.59, 31.68], [-6.29, 10.12, 31.67], [-6.73, 5.89, 30.86], [-5.93, 8.65, 30.3], [-8.15, 6.19, 29.5], [-5.65, 6.95, 29.51], [-7.54, 9.17, 29.37], [-8.61, 7.76, 28.56], [-6.67, 5.78, 28.01], [-7.19, 7.41, 27.29], [-9.71, 6.83, 27.25], [1.92, 2.4, 26.66], [-5.94, 8.64, 26.81], [-4.71, 3.97, 43.09], [-3.42, 5.17, 42.94], [-0.81, 5.8, 42.94], [-6.41, 4.42, 42.93], [-3.94, 6.73, 42.03], [-1.95, 4.73, 41.69], [-2.48, 6.33, 40.67], [-5.05, 5.61, 40.69], [-4.31, 8.18, 40.68], [-4.75, 3.94, 39.82], [-3.92, 6.7, 39.26], [-6.17, 4.29, 38.43], [-3.64, 5.01, 38.42], [-0.8, 6.04, 38.41], [-1.96, 4.73, 37.58], [-4.72, 3.91, 37.01], [-5.26, 5.54, 36.16], [-3.03, 3.64, 36.17], [-2.32, 6.16, 36.17], [-3.95, 6.7, 35.33], [-1.94, 4.71, 34.75], [-5.38, 7.06, 33.92], [-2.85, 7.78, 33.91], [-3.57, 5.25, 33.91], [-4.73, 3.94, 33.08], [-3.93, 6.68, 32.5], [-3.28, 3.56, 31.64], [-2.23, 6.39, 31.65], [-5.08, 5.35, 31.66], [-1.96, 4.69, 30.84], [-4.67, 3.93, 30.22], [-3.32, 5.14, 29.38], [-0.78, 5.91, 29.24], [-6.32, 4.38, 29.4], [-4.05, 6.71, 28.59], [-1.78, 4.8, 28.03], [-1.99, 6.23, 26.31], [-4.98, 5.58, 27.29], [-4.26, 8.09, 27.26], [-4.38, 4.08, 26.48], [0.04, 2.78, 43.09], [1.33, 3.98, 42.94], [0.38, 1.05, 42.94], [-1.66, 3.23, 42.93], [-2.75, 1.98, 42.03], [2.8, 3.54, 41.69], [-1.29, 1.57, 40.67], [-0.3, 4.42, 40.69], [-3.12, 3.42, 40.68], [0.0, 2.75, 39.82], [-2.73, 1.95, 39.26], [-1.42, 3.1, 38.43], [1.11, 3.82, 38.42], [0.39, 1.29, 38.41], [2.8, 3.55, 37.58], [0.03, 2.72, 37.01], [-0.51, 4.35, 36.16], [1.72, 2.45, 36.17], [-1.13, 1.41, 36.17], [-2.76, 1.95, 35.33], [2.82, 3.53, 34.75], [-0.62, 5.88, 33.92], [-1.66, 3.03, 33.91], [1.18, 4.06, 33.91], [0.02, 2.75, 33.08], [-2.74, 1.93, 32.5], [1.49, 2.39, 31.67], [-1.04, 1.67, 31.67], [-0.32, 4.21, 31.66], [2.78, 3.57, 30.83], [0.1, 2.75, 30.23], [1.41, 3.9, 29.39], [0.43, 1.07, 29.42], [-1.53, 3.31, 29.45], [-2.62, 2.02, 28.36], [2.86, 3.5, 28.03], [-1.15, 1.54, 27.24], [-0.16, 4.4, 27.23], [-2.79, 3.55, 27.12], [0.08, 2.72, 26.67]], "largest_force_eV_per_A": 0.035}, "run_times": ["structure search with the learned potential PET-MAD and D3 (225 atoms): 764 s on 16 vCPUs (AMD EPYC).", "r²SCAN+rVV10 potentials and edges of a bulk crystal in our DFT code, 2 runs (6 to 10 atoms): 4 to 5 s each on 16 vCPUs (AMD EPYC).", "HSE06 band edges of a bulk crystal in our DFT code, 2 runs (6 to 10 atoms): 7 s each on 16 vCPUs (AMD EPYC).", "r²SCAN+rVV10 relaxation of a slab in our DFT code, 3 runs (105 to 225 atoms): 150 to 1,494 s each on 16 vCPUs (Intel Xeon).", "r²SCAN+rVV10 single point of a slab in our DFT code, 3 runs (105 to 225 atoms): 93 to 380 s each on 16 vCPUs (Intel Xeon)."]}